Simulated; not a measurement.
{"material": "C2/c Ta₂O₅(110) on P6₃mc BeO(10-10)", "family": "junctions of semiconductors and insulators", "design": {"substrate": "BeO", "film": "Ta2O5", "fit": 1}, "method": "One abrupt interface between two stoichiometric slabs in vacuum, at 0 K, with the film strained to the substrate. Indices are on the axes of each space group's standard setting. Each crystal was relaxed beforehand in r²SCAN+rVV10 in VASP. The learned potential PET-MAD ranked its faces and endings, and with D3 chose the arrangement, and but for magnetic metals and some other magnets set the film's thinning and inner displacements and each slab's far face, which DFT holds as they are. r²SCAN+rVV10 in our DFT code (PAW, 480 eV, dipole correction) relaxed up to 6 Å on each side of the interface, and the same atoms of each slab alone, for up to three pairs of endings. The values are those of the pair with the highest work of separation less the cost of its two cuts, which is the potential's less what the bare slabs gain in DFT. Band edges are those of the unstrained bulk crystals in HSE06, plus any spin–orbit shift from r²SCAN in VASP, lined up by the atoms' potentials in each slab's middle, and followed to the interface along any field there.", "check_against_measurements": {"summary": "The valence offsets were compared with published measurements on 103 pairs, whatever face was measured, and the conduction offsets on 40, many of them derived from measured gaps. They were 0.91 and 0.93 eV off (root mean square). Half of the valence offsets were within 0.38 eV, but 19 missed by over 1 eV, and the worst by 3.9 eV. Sorted afterwards, those with a face that is said to be made neutral by a partly filled plane, or with a warning of a field, did no better than predicting no change, and those with a gap of over 6 eV were about 1.2 eV off. The work and the dipole are unchecked. About a fifth of the library was added after this comparison: most of its magnets, ordered alloys and semimetals, every crystal of over 24 atoms, and those with Pr, Nd or a noble gas.", "properties": {"valence offset": {"bar": "missed, with a mean error in a change of 0.92 eV, against a bar of 0.35 and 1.76 for predicting no change", "least_change_taken_as_resolved": "0.95 eV"}, "conduction offset": {"bar": "missed, with a mean error in a change of 0.70 eV, against a bar of 0.35 and 1.42 for predicting no change", "least_change_taken_as_resolved": "0.95 eV"}}}, "known_limit": "Our DFT code often warns that a k-mesh, which is shifted off Γ, lacks the crystal's symmetry. For 107 bulk crystals with that warning, the HSE06 gaps were within 0.1 eV of VASP's. Its effect on the slabs is untested.", "warnings": ["This is the B form of Ta₂O₅, which is made under pressure, and not the form of usual films.", "Nothing tests how far the two crystals would react in time, or whether this interface could be grown. Other faces, endings or oxygen contents can give very different values."], "substrate": {"formula": "BeO", "space_group": "P6_3mc", "lattice_lengths_A": [2.689, 2.689, 4.366], "face": "(10-10)", "cells_in_the_ending": 1, "outer_planes_before_relaxing": "BeO, BeO at 0.8 Å, BeO at 2.3 Å", "on_the_relaxed_bare_face": "each element's outermost atom lies at a depth of 0.0 Å for O and 0.2 Å for Be", "hse06_gap_eV": 9.59, "r2scan_rvv10_gap_without_spin_orbit_coupling_eV": 8.51, "spin_orbit_coupling_included": false, "bare_ionisation_energy_eV": 8.48, "bare_electron_affinity_eV": -1.11}, "film": {"formula": "Ta2O5", "space_group": "C2/c", "lattice_lengths_A": [12.798, 4.838, 5.511], "face": "(110)", "cells_in_the_ending": 1, "outer_planes_before_relaxing": "TaO₂, O₂ at 1.0 Å, TaO at 1.4 Å, TaO at 2.2 Å", "on_the_relaxed_bare_face": "each element's outermost atom lies at a depth of 0.0 Å for O and 0.6 Å for Ta", "note": "The lattice lengths are the unstrained crystal's, and the bare levels the strained film's.", "hse06_gap_eV": 4.69, "r2scan_rvv10_gap_without_spin_orbit_coupling_eV": 3.68, "spin_orbit_coupling_included": true, "bare_ionisation_energy_eV": 7.63, "bare_electron_affinity_eV": 2.94}, "fit": "2 cells of Ta₂O₅(110) on 6 of BeO(10-10), with [001] along [1-210], in 70.4 Å² and 280 atoms; the film is strained by −0.4% and −3.6% in the plane and +2.5% along its normal", "values": {"valence_offset_eV": 0.38, "conduction_offset_eV": -4.53, "work_of_separation_J_per_m2": 0.87, "shortest_distance_across_A": 1.69, "interface_dipole_eV": -0.47, "alignment": "straddling (type I), with the lower conduction edge in Ta₂O₅ and the higher valence edge in Ta₂O₅"}, "standard_errors": {}, "definitions": {"valence_offset_eV": "The film's valence edge less the substrate's.", "conduction_offset_eV": "The film's conduction edge less the substrate's.", "work_of_separation_J_per_m2": "The energy to part the interface into two relaxed slabs, with the film still strained.", "shortest_distance_across_A": "The shortest distance between an atom of the substrate and one of the film.", "interface_dipole_eV": "How far joining raises the film's levels against the substrate's, from where a common vacuum level puts them."}, "search": ["the learned potential PET-MAD, with D3's dispersion, relaxed 32 placings, and has a work of separation of 0.91 J/m² for this one", "BeO ends, before relaxing and in one cell of its face, in BeO, BeO at 0.8 Å, BeO at 2.3 Å", "Ta₂O₅ ends, before relaxing and in one cell of its face, in TaO₂, O₂ at 1.0 Å, TaO at 1.4 Å, TaO at 2.2 Å"], "other_endings": [], "bonding": "shortest distance across 1.69 Å (O–Be, the film's atom first); contacts within 1.17 times their covalent radii and 0.7 Å of both atoms' shortest: O–Be 2.8 per nm² at 1.69–1.78 Å, Ta–O 1.4 per nm² at 2.03 Å", "structure": {"cell_A": [[-5.377, 0.0, 0.0], [-2.689, -13.099, 0.0], [0.0, 0.0, 48.0]], "symbols": "Be O Be O Be O Be O Be O Be O Be O Be O Be O Be O Be O Be O Be O Be O Be O Be O Be O Be O Be O Be O Be O Be O Be O Be O Be O Be O Be O Be O Be O Be O Be O Be O Be O Be O Be O Be O Be O Be O Be O Be O Be O Be O Be O Be O Be O Be O Be O Be O Be O Be O Be O Be O Be O Be O Be O Be O Be O Be O Be O Be O Be O Be O Be O Be O Be O Be O Be O Be O Be O Be O Be O Be O Be O Be O Be O Be O Be O Be O Be O Be O Be O Be O Be O Be O O Ta O O O Ta O O Ta O O O Ta O O Ta O O O Ta O O Ta O O O Ta O O Ta O O O Ta O O Ta O O O Ta O O Ta O O O Ta O O Ta O O O Ta O O Ta O O O Ta O O Ta O O O Ta O O Ta O O O Ta O O Ta O O O Ta O O Ta O O O Ta O O Ta O O O Ta O O Ta O O O Ta O O Ta O O O Ta O", "substrate_atoms": 168, "positions_from_the_learned_potential_A": [[-2.69, -4.51, 7.07], [-2.69, -5.99, 6.84], [-4.03, -6.54, 7.48], [-4.04, -8.19, 7.54], [-4.03, -4.38, 9.17], [-4.03, -6.01, 9.14], [-2.69, -6.54, 9.89], [-2.69, -8.2, 9.9], [-2.69, -4.37, 11.45], [-2.69, -6.02, 11.45], [-4.03, -6.55, 12.23], [-4.03, -8.2, 12.23], [-4.03, -4.37, 13.78], [-4.03, -6.02, 13.78], [-2.69, -6.55, 14.55], [-2.69, -8.2, 14.55], [-2.69, -4.37, 16.11], [-2.69, -6.02, 16.11], [-4.03, -6.55, 16.88], [-4.03, -8.2, 16.88], [-4.03, -4.35, 18.44], [-4.03, -6.01, 18.42], [-5.37, -6.56, 19.14], [-5.38, -8.2, 19.17], [-2.69, -4.33, 20.81], [-2.69, -6.0, 20.74], [-4.02, -6.68, 21.2], [-4.03, -8.16, 21.43], [-2.69, -0.14, 7.07], [-2.69, -1.62, 6.84], [-4.03, -2.17, 7.48], [-4.04, -3.83, 7.54], [-4.03, -0.02, 9.17], [-4.03, -1.64, 9.14], [-2.69, -2.17, 9.89], [-2.69, -3.83, 9.9], [-2.69, -0.0, 11.45], [-2.69, -1.65, 11.45], [-4.03, -2.18, 12.23], [-4.03, -3.83, 12.23], [-4.03, -0.0, 13.78], [-4.03, -1.65, 13.78], [-2.69, -2.18, 14.55], [-2.69, -3.83, 14.55], [-2.69, -0.0, 16.11], [-2.69, -1.65, 16.11], [-4.03, -2.18, 16.88], [-4.03, -3.83, 16.88], [-4.03, -0.0, 18.44], [-4.04, -1.64, 18.44], [-5.37, -2.2, 19.2], [-5.38, -3.83, 19.17], [-2.65, -0.02, 20.79], [-2.69, -1.63, 20.82], [-4.05, -2.27, 21.58], [-4.02, -3.79, 21.4], [-5.38, -4.51, 7.07], [-5.38, -5.99, 6.84], [-1.35, -6.54, 7.48], [-6.72, -8.19, 7.54], [-1.34, -4.38, 9.17], [-1.35, -6.01, 9.14], [-5.38, -6.54, 9.89], [-5.38, -8.2, 9.9], [-5.38, -4.37, 11.45], [-5.38, -6.02, 11.45], [-6.72, -6.55, 12.23], [-6.72, -8.2, 12.23], [-1.34, -4.37, 13.78], [-1.34, -6.02, 13.78], [-5.38, -6.55, 14.55], [-5.38, -8.2, 14.55], [-5.38, -4.37, 16.11], [-5.38, -6.02, 16.11], [-6.72, -6.55, 16.88], [-6.72, -8.2, 16.88], [-1.34, -4.35, 18.44], [-1.34, -6.02, 18.43], [-2.69, -6.56, 19.14], [-2.69, -8.2, 19.17], [-5.37, -4.33, 20.82], [-5.38, -6.01, 20.77], [-6.73, -6.69, 21.18], [-6.73, -8.16, 21.42], [-5.38, -0.14, 7.07], [-5.38, -1.62, 6.84], [-1.35, -2.17, 7.48], [-1.35, -3.83, 7.54], [-1.34, -0.02, 9.17], [-1.35, -1.64, 9.14], [-5.38, -2.17, 9.89], [-5.38, -3.83, 9.9], [-5.38, -0.0, 11.45], [-5.38, -1.65, 11.45], [-1.34, -2.18, 12.23], [-1.34, -3.83, 12.23], [-1.34, -0.0, 13.78], [-1.34, -1.65, 13.78], [-5.38, -2.18, 14.55], [-5.38, -3.83, 14.55], [-5.38, -0.0, 16.11], [-5.38, -1.65, 16.11], [-1.34, -2.18, 16.88], [-1.34, -3.83, 16.88], [-1.35, -0.0, 18.44], [-1.35, -1.64, 18.45], [-2.71, -2.2, 19.2], [-2.68, -3.82, 19.17], [-0.06, -0.02, 20.78], [-5.39, -1.63, 20.79], [-1.35, -2.32, 21.28], [-1.34, -3.8, 21.45], [-2.69, -8.87, 7.07], [-2.69, -10.36, 6.84], [-4.03, -10.9, 7.48], [-4.04, -12.56, 7.54], [-4.03, -8.75, 9.17], [-4.03, -10.38, 9.14], [-2.69, -10.91, 9.89], [-2.69, -12.56, 9.9], [-2.69, -8.73, 11.45], [-2.69, -10.38, 11.45], [-4.03, -10.92, 12.23], [-4.03, -12.57, 12.23], [-4.03, -8.73, 13.78], [-4.03, -10.38, 13.78], [-2.69, -10.92, 14.55], [-2.69, -12.57, 14.55], [-2.69, -8.73, 16.11], [-2.69, -10.38, 16.11], [-4.03, -10.92, 16.88], [-4.03, -12.57, 16.88], [-4.03, -8.73, 18.44], [-4.03, -10.39, 18.46], [-5.39, -10.92, 19.2], [-5.39, -12.56, 19.22], [-2.69, -8.72, 20.83], [-2.66, -10.39, 20.83], [-4.02, -11.03, 21.27], [-4.04, -12.53, 21.51], [-5.38, -8.87, 7.07], [-5.38, -10.36, 6.84], [-6.72, -10.9, 7.48], [-6.72, -12.56, 7.54], [-6.72, -8.75, 9.17], [-6.72, -10.38, 9.14], [-5.38, -10.91, 9.89], [-5.38, -12.56, 9.9], [-5.38, -8.73, 11.45], [-5.38, -10.38, 11.45], [-6.72, -10.92, 12.23], [-6.72, -12.57, 12.23], [-6.72, -8.73, 13.78], [-6.72, -10.38, 13.78], [-5.38, -10.92, 14.55], [-5.38, -12.57, 14.55], [-5.38, -8.73, 16.11], [-5.38, -10.38, 16.11], [-6.72, -10.92, 16.88], [-6.72, -12.57, 16.88], [-6.72, -8.73, 18.43], [-6.72, -10.38, 18.44], [-2.67, -10.92, 19.21], [-2.68, -12.56, 19.22], [-5.37, -8.71, 20.82], [-5.37, -10.38, 20.8], [-6.69, -10.89, 21.6], [-6.74, -12.59, 21.57], [-2.54, -10.96, 41.16], [-0.71, -2.67, 40.49], [-0.74, -0.85, 41.01], [-3.67, -0.34, 40.05], [-4.37, -2.89, 40.01], [-2.68, -12.42, 39.86], [-1.85, -2.54, 39.08], [-4.22, -11.81, 38.98], [-3.49, -1.6, 38.66], [-6.95, -11.47, 38.51], [-5.32, -0.81, 38.21], [-2.6, -0.46, 37.42], [-5.43, -11.43, 37.42], [-3.87, -3.05, 37.36], [-1.13, -2.73, 36.42], [-0.78, -0.86, 36.41], [-3.64, -11.88, 36.33], [-6.32, -11.64, 35.61], [-4.66, -0.93, 35.37], [-1.41, -4.04, 35.09], [-1.96, -0.7, 34.87], [-2.92, -3.37, 34.32], [-3.47, -0.03, 34.09], [-5.6, -3.14, 33.82], [-2.6, -12.08, 33.58], [-5.3, -11.82, 32.88], [-4.12, -3.18, 32.72], [-3.79, -1.32, 32.72], [-1.15, -1.02, 31.84], [-3.5, -12.26, 31.84], [-2.33, -3.62, 31.68], [-5.03, -3.36, 30.99], [-7.4, -12.3, 30.75], [-1.46, -2.31, 30.47], [-4.7, -12.07, 30.25], [-2.98, -1.64, 29.7], [-6.21, -11.4, 29.47], [-5.65, -1.41, 29.2], [-1.31, -3.8, 28.96], [-3.97, -3.55, 28.22], [-4.15, -1.47, 28.13], [-6.5, -12.7, 28.12], [-3.8, -12.42, 27.09], [-2.2, -4.02, 27.17], [-2.32, -1.83, 27.07], [-4.95, -1.57, 26.31], [-6.03, -4.04, 26.05], [-1.41, -0.75, 25.78], [-3.36, -3.65, 25.6], [-5.6, -12.97, 24.96], [-4.92, -3.1, 24.74], [-3.01, -12.68, 24.42], [-1.2, -2.07, 24.43], [-4.18, -1.73, 23.26], [-6.83, -12.9, 23.58], [-6.53, -10.82, 23.27], [-1.19, -4.41, 41.16], [-2.05, -9.21, 40.49], [-2.08, -7.4, 41.01], [-5.01, -6.89, 40.05], [-5.71, -9.44, 40.01], [-1.34, -5.87, 39.86], [-3.19, -9.09, 39.08], [-2.87, -5.26, 38.98], [-4.83, -8.15, 38.66], [-5.61, -4.92, 38.51], [-6.67, -7.36, 38.21], [-3.95, -7.01, 37.42], [-4.09, -4.88, 37.42], [-5.21, -9.6, 37.36], [-2.48, -9.28, 36.42], [-2.12, -7.41, 36.41], [-2.3, -5.34, 36.33], [-4.98, -5.09, 35.61], [-6.0, -7.48, 35.37], [-2.75, -10.59, 35.09], [-3.3, -7.25, 34.87], [-4.27, -9.92, 34.32], [-4.82, -6.58, 34.09], [-6.94, -9.69, 33.82], [-1.25, -5.53, 33.58], [-3.95, -5.27, 32.88], [-5.47, -9.73, 32.72], [-5.13, -7.87, 32.72], [-2.49, -7.57, 31.84], [-2.15, -5.71, 31.84], [-3.67, -10.17, 31.68], [-6.37, -9.91, 30.99], [-6.05, -5.75, 30.75], [-2.81, -8.86, 30.47], [-3.36, -5.52, 30.25], [-4.32, -8.19, 29.7], [-4.87, -4.85, 29.47], [-7.0, -7.96, 29.2], [-2.65, -10.35, 28.96], [-5.34, -10.11, 28.24], [-5.5, -8.03, 28.17], [-5.16, -6.17, 28.19], [-2.38, -5.84, 27.27], [-3.56, -10.58, 27.15], [-3.7, -8.47, 27.18], [-6.36, -8.04, 26.38], [-7.4, -10.53, 26.11], [-2.84, -7.29, 25.94], [-4.78, -10.23, 25.6], [-4.46, -6.29, 25.78], [-6.33, -9.57, 24.76], [-2.06, -6.02, 24.58], [-2.66, -8.57, 24.58], [-5.48, -8.01, 23.83], [-5.64, -6.25, 24.39], [-5.05, -4.66, 23.59]], "relaxed_positions_A": [[-2.69, -4.51, 7.07], [-2.69, -5.99, 6.84], [-4.03, -6.54, 7.48], [-4.04, -8.19, 7.54], [-4.03, -4.38, 9.17], [-4.03, -6.01, 9.14], [-2.69, -6.54, 9.89], [-2.69, -8.2, 9.9], [-2.69, -4.37, 11.45], [-2.69, -6.02, 11.45], [-4.03, -6.55, 12.23], [-4.03, -8.2, 12.23], [-4.03, -4.37, 13.78], [-4.03, -6.02, 13.78], [-2.69, -6.55, 14.55], [-2.69, -8.2, 14.55], [-2.69, -4.37, 16.11], [-2.69, -6.02, 16.11], [-4.03, -6.55, 16.88], [-4.03, -8.2, 16.88], [-4.03, -4.35, 18.44], [-4.03, -6.01, 18.43], [-5.38, -6.56, 19.15], [-5.38, -8.2, 19.18], [-2.69, -4.33, 20.82], [-2.69, -6.01, 20.76], [-4.02, -6.68, 21.23], [-4.03, -8.16, 21.44], [-2.69, -0.14, 7.07], [-2.69, -1.62, 6.84], [-4.03, -2.17, 7.48], [-4.04, -3.83, 7.54], [-4.03, -0.02, 9.17], [-4.03, -1.64, 9.14], [-2.69, -2.17, 9.89], [-2.69, -3.83, 9.9], [-2.69, -0.0, 11.45], [-2.69, -1.65, 11.45], [-4.03, -2.18, 12.23], [-4.03, -3.83, 12.23], [-4.03, -0.0, 13.78], [-4.03, -1.65, 13.78], [-2.69, -2.18, 14.55], [-2.69, -3.83, 14.55], [-2.69, -0.0, 16.11], [-2.69, -1.65, 16.11], [-4.03, -2.18, 16.88], [-4.03, -3.83, 16.88], [-4.03, -0.0, 18.44], [-4.04, -1.64, 18.44], [-5.37, -2.2, 19.21], [-5.38, -3.83, 19.18], [-2.65, -0.01, 20.8], [-2.69, -1.63, 20.82], [-4.05, -2.27, 21.58], [-4.02, -3.79, 21.41], [-5.38, -4.51, 7.07], [-5.38, -5.99, 6.84], [-1.35, -6.54, 7.48], [-6.72, -8.19, 7.54], [-1.34, -4.38, 9.17], [-1.35, -6.01, 9.14], [-5.38, -6.54, 9.89], [-5.38, -8.2, 9.9], [-5.38, -4.37, 11.45], [-5.38, -6.02, 11.45], [-6.72, -6.55, 12.23], [-6.72, -8.2, 12.23], [-1.34, -4.37, 13.78], [-1.34, -6.02, 13.78], [-5.38, -6.55, 14.55], [-5.38, -8.2, 14.55], [-5.38, -4.37, 16.11], [-5.38, -6.02, 16.11], [-6.72, -6.55, 16.88], [-6.72, -8.2, 16.88], [-1.34, -4.35, 18.44], [-1.34, -6.02, 18.43], [-2.69, -6.56, 19.15], [-2.69, -8.2, 19.18], [-5.37, -4.33, 20.83], [-5.38, -6.01, 20.79], [-6.74, -6.69, 21.2], [-6.73, -8.17, 21.43], [-5.38, -0.14, 7.07], [-5.38, -1.62, 6.84], [-1.35, -2.17, 7.48], [-1.35, -3.83, 7.54], [-1.34, -0.02, 9.17], [-1.35, -1.64, 9.14], [-5.38, -2.17, 9.89], [-5.38, -3.83, 9.9], [-5.38, -0.0, 11.45], [-5.38, -1.65, 11.45], [-1.34, -2.18, 12.23], [-1.34, -3.83, 12.23], [-1.34, -0.0, 13.78], [-1.34, -1.65, 13.78], [-5.38, -2.18, 14.55], [-5.38, -3.83, 14.55], [-5.38, -0.0, 16.11], [-5.38, -1.65, 16.11], [-1.34, -2.18, 16.88], [-1.34, -3.83, 16.88], [-1.35, 0.0, 18.44], [-1.35, -1.64, 18.45], [-2.71, -2.2, 19.21], [-2.68, -3.82, 19.17], [-0.06, -0.02, 20.79], [-5.39, -1.63, 20.8], [-1.35, -2.31, 21.31], [-1.34, -3.8, 21.46], [-2.69, -8.87, 7.07], [-2.69, -10.36, 6.84], [-4.03, -10.9, 7.48], [-4.04, -12.56, 7.54], [-4.03, -8.75, 9.17], [-4.03, -10.38, 9.14], [-2.69, -10.91, 9.89], [-2.69, -12.56, 9.9], [-2.69, -8.73, 11.45], [-2.69, -10.38, 11.45], [-4.03, -10.92, 12.23], [-4.03, -12.57, 12.23], [-4.03, -8.73, 13.78], [-4.03, -10.38, 13.78], [-2.69, -10.92, 14.55], [-2.69, -12.57, 14.55], [-2.69, -8.73, 16.11], [-2.69, -10.38, 16.11], [-4.03, -10.92, 16.88], [-4.03, -12.57, 16.88], [-4.03, -8.73, 18.44], [-4.03, -10.39, 18.46], [-5.39, -10.92, 19.21], [-5.39, -12.56, 19.23], [-2.69, -8.72, 20.84], [-2.67, -10.39, 20.84], [-4.03, -11.03, 21.3], [-4.04, -12.53, 21.53], [-5.38, -8.87, 7.07], [-5.38, -10.36, 6.84], [-6.72, -10.9, 7.48], [-6.72, -12.56, 7.54], [-6.72, -8.75, 9.17], [-6.72, -10.38, 9.14], [-5.38, -10.91, 9.89], [-5.38, -12.56, 9.9], [-5.38, -8.73, 11.45], [-5.38, -10.38, 11.45], [-6.72, -10.92, 12.23], [-6.72, -12.57, 12.23], [-6.72, -8.73, 13.78], [-6.72, -10.38, 13.78], [-5.38, -10.92, 14.55], [-5.38, -12.57, 14.55], [-5.38, -8.73, 16.11], [-5.38, -10.38, 16.11], [-6.72, -10.92, 16.88], [-6.72, -12.57, 16.88], [-6.72, -8.72, 18.44], [-6.72, -10.39, 18.45], [-2.67, -10.92, 19.21], [-2.69, -12.56, 19.23], [-5.37, -8.71, 20.83], [-5.37, -10.39, 20.81], [-6.69, -10.89, 21.6], [-6.74, -12.59, 21.57], [-2.53, -10.96, 41.16], [-0.7, -2.67, 40.49], [-0.73, -0.86, 41.02], [-3.66, -0.35, 40.06], [-4.36, -2.89, 40.01], [-2.67, -12.43, 39.86], [-1.84, -2.55, 39.08], [-4.21, -11.82, 38.98], [-3.48, -1.61, 38.66], [-6.94, -11.47, 38.51], [-5.31, -0.82, 38.21], [-2.59, -0.47, 37.42], [-5.42, -11.44, 37.42], [-3.86, -3.05, 37.36], [-1.12, -2.73, 36.42], [-0.77, -0.87, 36.41], [-3.63, -11.89, 36.34], [-6.31, -11.64, 35.61], [-4.65, -0.93, 35.37], [-1.4, -4.04, 35.09], [-1.95, -0.7, 34.87], [-2.91, -3.38, 34.32], [-3.46, -0.04, 34.09], [-5.59, -3.15, 33.82], [-2.59, -12.09, 33.58], [-5.29, -11.83, 32.88], [-4.12, -3.19, 32.73], [-3.78, -1.33, 32.72], [-1.14, -1.03, 31.84], [-3.49, -12.26, 31.84], [-2.32, -3.62, 31.69], [-5.02, -3.36, 30.99], [-7.39, -12.3, 30.75], [-1.45, -2.31, 30.47], [-4.69, -12.07, 30.25], [-2.97, -1.65, 29.7], [-6.2, -11.41, 29.47], [-5.64, -1.42, 29.2], [-1.3, -3.81, 28.96], [-3.97, -3.55, 28.23], [-4.14, -1.47, 28.13], [-6.49, -12.7, 28.11], [-3.79, -12.43, 27.1], [-2.19, -4.02, 27.17], [-2.31, -1.84, 27.07], [-4.96, -1.59, 26.31], [-6.04, -4.06, 26.02], [-1.39, -0.75, 25.78], [-3.37, -3.65, 25.61], [-5.59, -12.98, 24.96], [-4.91, -3.1, 24.71], [-2.99, -12.68, 24.43], [-1.2, -2.07, 24.41], [-4.18, -1.73, 23.27], [-6.82, -12.89, 23.58], [-6.52, -10.82, 23.29], [-1.18, -4.41, 41.16], [-2.04, -9.22, 40.49], [-2.07, -7.41, 41.02], [-5.0, -6.9, 40.06], [-5.7, -9.44, 40.01], [-1.33, -5.88, 39.86], [-3.18, -9.1, 39.08], [-2.86, -5.27, 38.98], [-4.82, -8.16, 38.66], [-5.6, -4.92, 38.51], [-6.66, -7.37, 38.21], [-3.94, -7.02, 37.42], [-4.08, -4.89, 37.42], [-5.21, -9.6, 37.36], [-2.47, -9.28, 36.42], [-2.12, -7.42, 36.41], [-2.29, -5.34, 36.34], [-4.97, -5.09, 35.61], [-5.99, -7.48, 35.37], [-2.74, -10.59, 35.09], [-3.29, -7.25, 34.87], [-4.26, -9.93, 34.32], [-4.81, -6.59, 34.09], [-6.94, -9.7, 33.82], [-1.24, -5.54, 33.58], [-3.94, -5.28, 32.88], [-5.46, -9.74, 32.73], [-5.13, -7.87, 32.72], [-2.48, -7.57, 31.84], [-2.14, -5.71, 31.84], [-3.66, -10.17, 31.69], [-6.36, -9.91, 30.99], [-6.04, -5.75, 30.75], [-2.8, -8.86, 30.47], [-3.35, -5.52, 30.25], [-4.31, -8.2, 29.7], [-4.86, -4.86, 29.47], [-6.99, -7.97, 29.2], [-2.64, -10.36, 28.96], [-5.34, -10.11, 28.25], [-5.49, -8.03, 28.16], [-5.16, -6.17, 28.18], [-2.37, -5.85, 27.27], [-3.56, -10.58, 27.16], [-3.7, -8.48, 27.18], [-6.36, -8.03, 26.37], [-7.4, -10.51, 26.11], [-2.84, -7.29, 25.94], [-4.79, -10.24, 25.61], [-4.46, -6.3, 25.8], [-6.32, -9.56, 24.76], [-2.08, -6.02, 24.57], [-2.66, -8.57, 24.56], [-5.48, -7.99, 23.84], [-5.65, -6.22, 24.42], [-5.03, -4.66, 23.58]], "largest_force_eV_per_A": 0.072}, "run_times": ["structure search with the learned potential PET-MAD and D3 (280 atoms): 622 s on 16 vCPUs (AMD EPYC).", "r²SCAN+rVV10 potentials and edges of a bulk crystal in our DFT code, 2 runs (4 to 14 atoms): 3 to 9 s each on 16 vCPUs (AMD EPYC, Intel Xeon).", "HSE06 band edges of a bulk crystal in our DFT code, 2 runs (4 to 14 atoms): 4 to 10 s each on 16 vCPUs (AMD EPYC).", "r²SCAN+rVV10 relaxation of a slab in our DFT code, 3 runs (112 to 280 atoms): 129 to 383 s each on 16 vCPUs (Intel Xeon).", "r²SCAN+rVV10 single point of a slab in our DFT code, 3 runs (112 to 280 atoms): 45 to 279 s each on 16 vCPUs (Intel Xeon)."]}